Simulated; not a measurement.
{"subject": "Diffusion of H as an interstitial, at charge 0, along the Σ5 (210)[001] symmetric tilt boundary of Si (diamond)", "series": ["Interstitials diffusing along the Σ5 (210)[001] symmetric tilt boundary of Si (diamond), in which the moving element or its charge changes", "Diffusion of H as an interstitial, at charge 0, along grain boundaries of Si (diamond), in which the boundary changes"], "method": "Plane-wave PAW r²SCAN, at a cutoff of 510 eV, with no spin–orbit coupling, zero-point energy, tunnelling or entropy. The periodic cell has 144 sites and one defect, 10.2 Å from its images. Its size is fixed, as are the atoms at its second boundary, 14.6 Å away. The perfect crystal's cell has 216 sites, and meshes that are about as dense. A learned potential proposed the defect's forms and the hops between them, some of several atoms at once, within about 4.5 Å of the boundary. An optimiser of ours then relaxed on r²SCAN's forces the forms that might be lowest, and the forms and saddles of the lowest routes, aiming at 0.03 eV/Å, on 5 k-points and with a Gaussian smearing of 0.01 eV. For some lesser hop it found only a path that stays under the route's top, and no saddle. Hops in which atoms pass from site to site in a ring round the cell were left out. Each relaxed hop was traced from end to end, in steps that move no atom by more than about 0.7 Å, so a short one may have no points but its ends and its top. No frequencies were calculated. Each energy is a single point on 5 k-points, with a search for lower electronic states, extrapolated from a smearing of 0.01 eV. In the hybrids that search is the program's lighter one. The other methods are such single points on r²SCAN's deciding structures, on 5 k-points, scaled to their own volume of Si: HSE06 (480 eV, lengths × 0.999), DD-PBE0 (480 eV, lengths × 1.0024) and PBEsol (480 eV, lengths × 0.9978). Lengths, charges and moments are r²SCAN's. DD-PBE0 is a dielectric-dependent hybrid, whose share of exact exchange, 0.085, is one over r²SCAN's electronic permittivity of the host. Levels are means over the k-points, counted from the perfect crystal's valence edge. One with little share near the defect is the host's. A route is a chain of hops that carries H on without end, at least partly along the named direction, and its migration barrier is its highest point over that defect's lowest form. Each migration barrier counts from the lowest state in its own cell, so where the boundary binds the mover it can have a higher one than the crystal and still carry more.", "known_errors": "In random cases with a gap, a second search, twice as hard and on another potential, changed the easiest direction's value by 0.14 eV on average (10% of the mean value), and by over 0.1 eV in 2 of 12, and the other direction's by 0.05 eV on average (3% of the mean value), and by over 0.1 eV in 1 of 10. In tests, mostly of metals' grain boundaries, a new search in a cell of about twice the area changed the easiest direction's value by 0.15 eV on average (8% of the mean value), and by over 0.1 eV in 7 of 12, and the other direction's by 0.13 eV on average (6% of the mean value), and by over 0.1 eV in 3 of 11. One ordered boundary or interface at 0 K isn't a real one, which is more disordered and has many routes.", "lab_check": "Too few measurements could be compared to pass or fail our migration barriers in semiconductors. The mean error of r²SCAN was 1.39 eV for 5 activation energies of guests in polycrystalline Si, two of them of one guest (51% of their size, with 4 of ours too low). A dopant's measured one includes the cost of forming the defect that carries it, which a migration barrier doesn't. Counted instead from the dopant on its site, as we did only afterwards, As's two values are 30 and 33% too low.", "clean_boundary": {"method": "r²SCAN", "crystal": "diamond", "sigma": 5, "disorientation_deg": 36.87, "energy_J_m2": 0.424, "excess_volume_A": 0.03, "work_of_separation_J_m2": 2.96, "roomiest_hole_radius_A": 2.53, "roomiest_hole_radius_in_the_bulk_A": 2.36, "repeat_in_coincidence_cells": 1, "found_by": "A search of 1,396 trials on interatomic potentials, ranked by the learned PET-MAD, varied the grains' slide, the boundary's number of atoms and its repeat, at the crystal's composition. r²SCAN relaxed the lowest candidates, and this is the lowest of those that ended soundly, or the simplest that ties with it."}, "gap_of_the_perfect_crystal_eV": {"r²SCAN": 0.77, "HSE06": 1.14, "DD-PBE0": 0.99, "PBEsol": 0.47}, "doubts": ["Some of these results are doubtful; see the notes after them."], "in_the_perfect_crystal": [{"defect": "H as an interstitial", "searched": {"PET-MAD": {"starts": 51, "forms": 2, "paths": 10}, "r²SCAN": {"forms": 1, "paths": 1}}, "forms": [{"form": "A", "H": {"neighbours_A": {"Si": [1.62, 1.62]}, "next_atom_beyond_those_A": 3.05, "Voronoi_volume_A3": 18.7, "moment_muB": 0.02}, "levels": {"r²SCAN": {"highest_filled": {"eV": 0.7, "share_near_the_defect": 0.43}, "lowest_empty": {"eV": 0.92, "share_near_the_defect": 0.15}, "cell_moment_muB": 1.0}, "HSE06": {"highest_filled": {"eV": 0.96, "share_near_the_defect": 0.46}, "lowest_empty": {"eV": 1.29, "share_near_the_defect": 0.14}, "cell_moment_muB": 1.0}}, "over_the_lowest_form_eV": {"r²SCAN": 0.0}}], "main_hops": [{"hop": 1, "between_forms": ["A", "A"], "atoms_that_move_A": [["H", 1.93]], "H_at_the_top": {"neighbours_A": {"Si": [1.65, 1.65]}, "next_atom_beyond_those_A": 2.4, "Voronoi_volume_A3": 14.8, "Bader_charge_e": -0.8, "moment_muB": 0.03}, "levels": {"r²SCAN": {"highest_filled": {"eV": 0.89, "share_near_the_defect": 0.2}, "lowest_empty": {"eV": 0.95, "share_near_the_defect": 0.1}, "cell_moment_muB": 0.47}, "HSE06": {"highest_filled": {"eV": 1.07, "share_near_the_defect": 0.43}, "lowest_empty": {"eV": 1.29, "share_near_the_defect": 0.13}, "cell_moment_muB": 1.0}}, "top_over_its_two_ends_eV": {"r²SCAN": [0.39, 0.39]}, "top_over_the_lowest_form_eV": {"r²SCAN": 0.39}}], "lowest_route_in_any_direction": {"hops_in_a_repeat": 2, "repeat_A": 3.85, "highest_hop": 1, "migration_barrier_eV": {"r²SCAN": 0.39, "HSE06": 0.4, "DD-PBE0": 0.39, "PBEsol": 0.23}}}], "at_the_boundary": [{"defect": "H as an interstitial", "searched": {"PET-MAD": {"starts": 116, "forms": 33, "paths": 450}, "r²SCAN": {"forms": 7, "paths": 13, "further_tops_looked_at": 36}}, "forms": [{"form": "A", "H": {"height_A": 1.87, "neighbours_A": {"Si": [1.65, 1.72]}, "next_atom_beyond_those_A": 2.98, "Voronoi_volume_A3": 19.2, "moment_muB": 0.03}, "levels": {"r²SCAN": {"highest_filled": {"eV": 0.64, "share_near_the_defect": 0.54}, "lowest_empty": {"eV": 1.02, "share_near_the_defect": 0.21}, "cell_moment_muB": 1.0}, "HSE06": {"highest_filled": {"eV": 0.83, "share_near_the_defect": 0.57}, "lowest_empty": {"eV": 1.4, "share_near_the_defect": 0.19}, "cell_moment_muB": 1.0}}, "over_the_lowest_form_eV": {"r²SCAN": 0.0}}, {"form": "B", "H": {"height_A": 0.0, "neighbours_A": {"Si": [1.67, 1.68]}, "next_atom_beyond_those_A": 3.01, "Voronoi_volume_A3": 20.0, "moment_muB": 0.03}, "levels": {"r²SCAN": {"highest_filled": {"eV": 0.7, "share_near_the_defect": 0.51}, "lowest_empty": {"eV": 1.06, "share_near_the_defect": 0.09}, "cell_moment_muB": 1.0}, "HSE06": {"highest_filled": {"eV": 0.88, "share_near_the_defect": 0.54}, "lowest_empty": {"eV": 1.44, "share_near_the_defect": 0.08}, "cell_moment_muB": 1.0}}, "over_the_lowest_form_eV": {"r²SCAN": 0.04}}, {"form": "C", "H": {"height_A": 0.35, "neighbours_A": {"Si": [1.57, 1.84]}, "next_atom_beyond_those_A": 2.7, "Voronoi_volume_A3": 17.6, "moment_muB": -0.0}, "levels": {"r²SCAN": {"highest_filled": {"eV": 0.87, "share_near_the_defect": 0.42}, "lowest_empty": {"eV": 1.1, "share_near_the_defect": 0.06}, "cell_moment_muB": -0.2}}, "over_the_lowest_form_eV": {"r²SCAN": 0.06}}, {"form": "D", "H": {"height_A": 1.0, "neighbours_A": {"Si": [1.56]}, "next_atom_beyond_those_A": 2.59, "Voronoi_volume_A3": 17.0, "Bader_charge_e": -0.58, "moment_muB": 0.02}, "levels": {"r²SCAN": {"highest_filled": {"eV": 0.12, "share_near_the_defect": 0.43}, "lowest_empty": {"eV": 1.1, "share_near_the_defect": 0.05}, "cell_moment_muB": 0.2}}, "over_the_lowest_form_eV": {"r²SCAN": 0.06}}, {"form": "E", "H": {"height_A": 0.79, "neighbours_A": {"Si": [1.62]}, "next_atom_beyond_those_A": 2.22, "Voronoi_volume_A3": 16.6, "Bader_charge_e": -0.55, "moment_muB": -0.01}, "levels": {"r²SCAN": {"highest_filled": {"eV": 0.18, "share_near_the_defect": 0.34}, "lowest_empty": {"eV": 1.1, "share_near_the_defect": 0.04}, "cell_moment_muB": -0.2}}, "over_the_lowest_form_eV": {"r²SCAN": 0.19}}, {"form": "F", "H": {"height_A": 0.02, "neighbours_A": {"Si": [1.65, 1.68]}, "next_atom_beyond_those_A": 2.75, "Voronoi_volume_A3": 16.3, "Bader_charge_e": -0.78, "moment_muB": -0.0}, "levels": {"r²SCAN": {"highest_filled": {"eV": 0.98, "share_near_the_defect": 0.2}, "lowest_empty": {"eV": 1.12, "share_near_the_defect": 0.1}}}, "over_the_lowest_form_eV": {"r²SCAN": 0.25}}], "main_hops": [{"hop": 1, "between_forms": ["B", "D"], "atoms_that_move_A": [["H", 1.6]], "H_at_the_top": {"height_A": 0.64, "neighbours_A": {"Si": [1.52]}, "next_atom_beyond_those_A": 2.22, "Voronoi_volume_A3": 18.2, "moment_muB": 0.06}, "levels": {"r²SCAN": {"highest_filled": {"eV": 0.26, "share_near_the_defect": 0.58}, "lowest_empty": {"eV": 0.98, "share_near_the_defect": 0.38}, "cell_moment_muB": 1.0}}, "top_over_its_two_ends_eV": {"r²SCAN": [0.14, 0.12]}, "top_over_the_lowest_form_eV": {"r²SCAN": 0.18}}, {"hop": 2, "between_forms": ["E", "D"], "atoms_that_move_A": [["H", 0.57]], "H_at_the_top": {"height_A": 0.81, "neighbours_A": {"Si": [1.81, 1.92]}, "next_atom_beyond_those_A": 2.63, "Voronoi_volume_A3": 16.4, "Bader_charge_e": -0.43, "moment_muB": 0.02}, "levels": {"r²SCAN": {"highest_filled": {"eV": 0.09, "share_near_the_defect": 0.38}, "lowest_empty": {"eV": 1.1, "share_near_the_defect": 0.06}, "cell_moment_muB": 0.2}}, "top_over_its_two_ends_eV": {"r²SCAN": [0.02, 0.16]}, "top_over_the_lowest_form_eV": {"r²SCAN": 0.22}}, {"hop": 3, "between_forms": ["A", "D"], "atoms_that_move_A": [["H", 1.91]], "H_at_the_top": {"height_A": 1.31, "neighbours_A": {"Si": [1.52]}, "next_atom_beyond_those_A": 2.16, "Voronoi_volume_A3": 17.4, "moment_muB": 0.07}, "levels": {"r²SCAN": {"highest_filled": {"eV": 0.31, "share_near_the_defect": 0.59}, "lowest_empty": {"eV": 0.99, "share_near_the_defect": 0.42}, "cell_moment_muB": 1.0}}, "top_over_its_two_ends_eV": {"r²SCAN": [0.33, 0.28]}, "top_over_the_lowest_form_eV": {"r²SCAN": 0.33}}, {"hop": 4, "between_forms": ["E", "E"], "atoms_that_move_A": [["H", 3.14]], "H_at_the_top": {"height_A": 0.0, "neighbours_A": {"Si": [1.58]}, "next_atom_beyond_those_A": 2.4, "Voronoi_volume_A3": 17.6, "moment_muB": 0.11}, "levels": {"r²SCAN": {"highest_filled": {"eV": 0.38, "share_near_the_defect": 0.62}, "lowest_empty": {"eV": 0.83, "share_near_the_defect": 0.55}, "cell_moment_muB": 1.0}, "HSE06": {"highest_filled": {"eV": 0.47, "share_near_the_defect": 0.63}, "lowest_empty": {"eV": 1.19, "share_near_the_defect": 0.55}, "cell_moment_muB": 1.0}}, "top_over_its_two_ends_eV": {"r²SCAN": [0.19, 0.19]}, "top_over_the_lowest_form_eV": {"r²SCAN": 0.38}}, {"hop": 5, "between_forms": ["C", "D"], "atoms_that_move_A": [["H", 2.22]], "H_at_the_top": {"height_A": 0.83, "neighbours_A": {"Si": [1.96, 2.04]}, "next_atom_beyond_those_A": 2.54, "Voronoi_volume_A3": 15.9, "Bader_charge_e": -0.3, "moment_muB": 0.15}, "levels": {"r²SCAN": {"highest_filled": {"eV": -0.04, "share_near_the_defect": 0.51}, "lowest_empty": {"eV": 0.38, "share_near_the_defect": 0.56}, "cell_moment_muB": 1.0}}, "top_over_its_two_ends_eV": {"r²SCAN": [0.38, 0.38]}, "top_over_the_lowest_form_eV": {"r²SCAN": 0.44}}, {"hop": 6, "between_forms": ["F", "C"], "atoms_that_move_A": [["H", 2.55]], "H_at_the_top": {"height_A": 0.48, "neighbours_A": {"Si": [1.63, 1.67]}, "next_atom_beyond_those_A": 2.57, "Voronoi_volume_A3": 12.0, "moment_muB": 0.0}, "levels": {"r²SCAN": {"highest_filled": {"eV": 1.08, "share_near_the_defect": 0.17}, "lowest_empty": {"eV": 1.08, "share_near_the_defect": 0.17}, "cell_moment_muB": 0.11}, "HSE06": {"highest_filled": {"eV": 1.03, "share_near_the_defect": 0.57}, "lowest_empty": {"eV": 1.41, "share_near_the_defect": 0.2}, "cell_moment_muB": 1.0}}, "top_over_its_two_ends_eV": {"r²SCAN": [0.42, 0.61]}, "top_over_the_lowest_form_eV": {"r²SCAN": 0.67}}], "lowest_route_along_[001]": {"hops_in_a_repeat": 5, "repeat_A": {"[001]": 5.44, "[1-20]": 0.0}, "highest_hop": 4, "migration_barrier_eV": {"r²SCAN": 0.38, "HSE06": 0.35, "DD-PBE0": 0.35, "PBEsol": 0.27}}, "lowest_route_along_[1-20]": {"hops_in_a_repeat": 4, "repeat_A": {"[001]": 2.72, "[1-20]": 6.09}, "highest_hop": 6, "migration_barrier_eV": {"r²SCAN": 0.67, "HSE06": 0.65, "DD-PBE0": 0.63, "PBEsol": 0.42}}}], "result": {"in the perfect crystal": {"migration_barrier_eV": {"r²SCAN": 0.39, "HSE06": 0.4, "DD-PBE0": 0.39, "PBEsol": 0.23}}, "along [001]": {"migration_barrier_eV": {"r²SCAN": 0.38, "HSE06": 0.35, "DD-PBE0": 0.35, "PBEsol": 0.27}}, "along [1-20]": {"migration_barrier_eV": {"r²SCAN": 0.67, "HSE06": 0.65, "DD-PBE0": 0.63, "PBEsol": 0.42}}, "segregation_energy_eV_negative_if_bound": {"r²SCAN": -0.41, "HSE06": -0.41, "DD-PBE0": -0.37, "PBEsol": -0.29}, "easiest_top_over_the_lowest_state_in_the_perfect_crystal_eV": {"r²SCAN": -0.03, "HSE06": -0.07, "DD-PBE0": -0.03, "PBEsol": -0.02}, "easiest_direction_less_the_perfect_crystal_eV": {"r²SCAN": -0.01, "HSE06": -0.05, "DD-PBE0": -0.04, "PBEsol": 0.04}, "agreement": "In r²SCAN, HSE06, DD-PBE0 and PBEsol the difference is within 0.05 eV of zero.", "with_the_segregation_energy_counted": {"about": "That difference plus the segregation energy is the change in the activation energy of the flux that this defect carries, while it's dilute and in equilibrium with the perfect crystal. A strongly bound one soon fills its sites, and then gains less. Another defect may carry more.", "easiest_direction_less_the_perfect_crystal_eV": {"r²SCAN": -0.42, "HSE06": -0.46, "DD-PBE0": -0.41, "PBEsol": -0.25}, "agreement": "The methods agree on the sign. In r²SCAN, HSE06, DD-PBE0 and PBEsol that flux has a lower activation energy along the boundary. They span 0.21 eV, or 46% of the largest."}, "log10_rates": {"about": "The common logarithm of (kT/h) exp(−E/kT), per second, with that migration barrier as E. The prefactor is assumed, and entropies and correlation are left out, so it may be off by a few powers of ten. It's for a defect that is already there.", "at_400_C": {"easiest direction": {"r²SCAN": 10.3, "HSE06": 10.5, "DD-PBE0": 10.5, "PBEsol": 11.1, "spread": 0.8}, "perfect crystal": {"r²SCAN": 10.2, "HSE06": 10.2, "DD-PBE0": 10.2, "PBEsol": 11.4, "spread": 1.2}}, "at_1000_C": {"easiest direction": {"r²SCAN": 11.9, "HSE06": 12.0, "DD-PBE0": 12.0, "PBEsol": 12.4, "spread": 0.5}, "perfect crystal": {"r²SCAN": 11.9, "HSE06": 11.8, "DD-PBE0": 11.9, "PBEsol": 12.5, "spread": 0.7}}}}, "structures": {"of": "H as an interstitial, at the boundary, relaxed in r²SCAN", "cell_A": [[8.1664, 6.0868, 0.0], [-8.1664, 6.0868, 0.0], [0.0, 0.0, 29.2771]], "boundary_at_z_A": 14.64, "symbols": "Si Si Si Si Si Si Si Si Si Si Si Si Si Si Si Si Si Si Si Si Si Si Si Si Si Si Si Si Si Si Si Si Si Si Si Si Si Si Si Si Si Si Si Si Si Si Si Si Si Si Si Si Si Si Si Si Si Si Si Si Si Si Si Si Si Si Si Si Si Si Si Si Si Si Si Si Si Si Si Si Si Si Si Si Si Si Si Si Si Si Si Si Si Si Si Si Si Si Si Si Si Si Si Si Si Si Si Si Si Si Si Si Si Si Si Si Si Si Si Si Si Si Si Si Si Si Si Si Si Si Si Si Si Si Si Si Si Si Si Si Si Si Si Si H", "lowest_form_A": [[2.72, 2.88, 0.0], [-0.91, 4.26, 0.76], [0.48, 0.05, 1.11], [1.75, 1.85, 1.86], [3.69, 1.85, 27.41], [4.97, 0.05, 28.17], [0.91, 4.26, 28.52], [0.0, 8.96, 0.0], [-3.63, 10.34, 0.76], [-2.25, 6.14, 1.11], [-0.97, 7.94, 1.86], [0.97, 7.94, 27.41], [2.25, 6.14, 28.17], [-1.81, 10.34, 28.52], [5.44, 8.96, 0.0], [1.81, 10.34, 0.76], [3.2, 6.14, 1.11], [4.47, 7.94, 1.86], [6.42, 7.94, 27.41], [7.69, 6.14, 28.17], [3.63, 10.34, 28.52], [0.38, 3.62, 2.58], [1.77, 5.49, 2.95], [3.14, 1.2, 3.64], [-0.99, 3.03, 4.36], [3.09, 4.9, 4.82], [1.75, 0.6, 5.46], [0.4, 2.42, 6.15], [1.74, 4.29, 6.66], [3.1, 0.0, 7.3], [4.46, 1.83, 7.9], [3.11, 3.68, 8.48], [-0.99, 5.49, 9.15], [0.36, 1.19, 9.8], [1.68, 3.09, 10.25], [0.39, 4.91, 10.98], [4.29, 0.69, 11.38], [3.03, 2.52, 12.03], [-0.9, 4.15, 12.8], [-1.91, 5.88, 13.93], [1.87, 1.76, 13.89], [0.07, 3.14, 14.66], [3.7, 1.76, 15.41], [2.26, 6.03, 15.76], [1.0, 4.22, 16.51], [2.39, 2.45, 17.21], [0.97, 0.58, 17.59], [-0.38, 4.85, 18.32], [3.72, 3.04, 19.02], [-0.36, 1.18, 19.48], [0.99, 5.47, 20.14], [2.34, 3.66, 20.8], [0.98, 1.79, 21.32], [2.35, -0.01, 21.98], [-1.74, 4.28, 22.62], [-0.4, 2.41, 23.13], [3.69, 0.6, 23.82], [2.35, 4.89, 24.45], [0.99, 3.02, 24.91], [2.3, 1.2, 25.63], [-1.77, 5.49, 26.33], [-0.37, 3.62, 26.7], [-2.35, 9.71, 2.57], [-0.95, 11.58, 2.95], [0.42, 7.29, 3.65], [-3.72, 9.12, 4.34], [0.37, 10.98, 4.83], [-0.97, 6.69, 5.47], [-2.34, 8.51, 6.1], [-0.99, 10.36, 6.65], [0.37, 6.09, 7.31], [1.74, 7.89, 7.96], [0.37, 9.74, 8.46], [-3.68, 11.56, 9.16], [-2.35, 7.32, 9.71], [-0.99, 9.14, 10.27], [-2.31, 10.96, 10.99], [1.79, 6.67, 11.68], [0.38, 8.52, 12.05], [-3.69, 10.3, 12.78], [-4.95, 12.11, 13.54], [-0.83, 7.92, 13.93], [-2.7, 9.26, 14.64], [0.98, 7.96, 15.44], [-0.46, 12.09, 15.75], [-1.74, 10.29, 16.51], [-0.35, 8.56, 17.25], [-1.72, 6.69, 17.71], [-3.13, 10.94, 18.3], [1.0, 9.14, 19.04], [-3.08, 7.28, 19.54], [-1.75, 11.56, 20.12], [-0.39, 9.75, 20.82], [-1.74, 7.89, 21.36], [-0.37, 6.08, 21.97], [-4.46, 10.36, 22.62], [-3.12, 8.5, 23.16], [0.97, 6.68, 23.81], [-0.37, 10.98, 24.46], [-1.73, 9.12, 24.93], [-0.42, 7.29, 25.63], [-4.5, 11.58, 26.33], [-3.1, 9.7, 26.7], [3.1, 9.7, 2.58], [4.5, 11.58, 2.95], [5.86, 7.29, 3.65], [1.73, 9.12, 4.36], [5.82, 10.98, 4.83], [4.48, 6.69, 5.47], [3.12, 8.5, 6.15], [4.46, 10.37, 6.66], [5.82, 6.08, 7.31], [7.18, 7.89, 7.96], [5.84, 9.76, 8.48], [1.72, 11.56, 9.12], [3.1, 7.28, 9.8], [4.46, 9.14, 10.26], [3.07, 10.94, 10.93], [7.21, 6.68, 11.68], [5.81, 8.55, 12.06], [1.75, 10.3, 12.77], [0.47, 12.1, 13.53], [4.55, 7.91, 13.89], [2.77, 9.33, 14.65], [6.38, 7.9, 15.41], [5.05, 12.09, 15.92], [3.73, 10.3, 16.55], [5.09, 8.52, 17.24], [3.68, 6.66, 17.61], [2.32, 10.96, 18.32], [6.45, 9.13, 19.02], [2.36, 7.27, 19.49], [3.7, 11.56, 20.14], [5.05, 9.74, 20.8], [3.7, 7.88, 21.32], [5.07, 6.08, 21.96], [0.98, 10.37, 22.62], [2.32, 8.49, 23.13], [6.41, 6.68, 23.81], [5.07, 10.97, 24.45], [3.71, 9.11, 24.92], [5.03, 7.29, 25.63], [0.95, 11.58, 26.33], [2.35, 9.7, 26.7], [5.08, 0.28, 12.77]], "top_of_the_easiest_route_A": [[2.72, 2.88, 0.0], [-0.91, 4.26, 0.76], [0.48, 0.05, 1.11], [1.75, 1.85, 1.86], [3.69, 1.85, 27.41], [4.97, 0.05, 28.17], [0.91, 4.26, 28.52], [0.0, 8.96, 0.0], [-3.63, 10.34, 0.76], [-2.25, 6.14, 1.11], [-0.97, 7.94, 1.86], [0.97, 7.94, 27.41], [2.25, 6.14, 28.17], [-1.81, 10.34, 28.52], [5.44, 8.96, 0.0], [1.81, 10.34, 0.76], [3.2, 6.14, 1.11], [4.47, 7.94, 1.86], [6.42, 7.94, 27.41], [7.69, 6.14, 28.17], [3.63, 10.34, 28.52], [0.38, 3.62, 2.58], [1.78, 5.49, 2.95], [3.14, 1.21, 3.65], [-0.99, 3.03, 4.36], [3.1, 4.89, 4.83], [1.76, 0.6, 5.47], [0.4, 2.42, 6.15], [1.75, 4.28, 6.66], [3.1, -0.0, 7.32], [4.47, 1.8, 7.96], [3.13, 3.67, 8.47], [-0.97, 5.48, 9.14], [0.38, 1.2, 9.79], [1.73, 3.07, 10.26], [0.41, 4.88, 10.96], [4.48, 0.6, 11.67], [3.11, 2.49, 12.04], [-1.07, 4.17, 12.64], [-2.26, 6.01, 13.49], [1.82, 1.94, 13.88], [-0.0, 3.38, 14.64], [3.65, 1.84, 15.4], [2.26, 6.0, 15.79], [1.07, 4.17, 16.64], [2.42, 2.41, 17.29], [0.95, 0.6, 17.61], [-0.41, 4.88, 18.31], [3.77, 3.05, 19.05], [-0.38, 1.2, 19.48], [0.97, 5.48, 20.14], [2.33, 3.67, 20.8], [0.98, 1.81, 21.32], [2.35, -0.0, 21.96], [-1.75, 4.28, 22.61], [-0.4, 2.42, 23.13], [3.69, 0.6, 23.81], [2.35, 4.89, 24.45], [0.99, 3.03, 24.91], [2.3, 1.21, 25.63], [-1.78, 5.49, 26.33], [-0.38, 3.62, 26.7], [-2.35, 9.7, 2.58], [-0.95, 11.58, 2.95], [0.42, 7.29, 3.64], [-3.71, 9.12, 4.36], [0.38, 10.98, 4.83], [-0.97, 6.69, 5.46], [-2.32, 8.5, 6.14], [-0.98, 10.37, 6.67], [0.36, 6.08, 7.3], [1.73, 7.88, 7.95], [0.4, 9.75, 8.48], [-3.69, 11.57, 9.16], [-2.35, 7.28, 9.79], [-0.99, 9.14, 10.27], [-2.3, 10.96, 10.98], [1.76, 6.69, 11.71], [0.37, 8.57, 12.07], [-3.68, 10.33, 12.77], [-4.97, 12.11, 13.56], [-0.92, 7.88, 13.88], [-2.7, 9.3, 14.64], [0.91, 7.88, 15.4], [-0.48, 12.21, 15.74], [-1.73, 10.36, 16.48], [-0.37, 8.57, 17.21], [-1.76, 6.69, 17.57], [-3.12, 10.97, 18.29], [0.99, 9.13, 19.01], [-3.06, 7.26, 19.49], [-1.75, 11.57, 20.12], [-0.4, 9.75, 20.8], [-1.73, 7.88, 21.33], [-0.36, 6.08, 21.98], [-4.47, 10.37, 22.61], [-3.12, 8.5, 23.13], [0.97, 6.69, 23.82], [-0.38, 10.98, 24.44], [-1.73, 9.11, 24.91], [-0.42, 7.29, 25.63], [-4.49, 11.58, 26.33], [-3.1, 9.7, 26.7], [3.1, 9.7, 2.58], [4.49, 11.58, 2.95], [5.86, 7.29, 3.65], [1.73, 9.12, 4.37], [5.82, 10.98, 4.82], [4.48, 6.69, 5.47], [3.12, 8.5, 6.15], [4.46, 10.37, 6.66], [5.82, 6.09, 7.32], [7.19, 7.89, 7.96], [5.83, 9.76, 8.48], [1.75, 11.57, 9.15], [3.06, 7.26, 9.79], [4.4, 9.14, 10.23], [3.12, 10.97, 10.99], [7.22, 6.68, 11.66], [5.74, 8.49, 11.99], [1.73, 10.36, 12.8], [0.48, 12.21, 13.53], [4.52, 7.93, 13.88], [2.7, 9.3, 14.64], [6.35, 8.03, 15.4], [4.97, 12.11, 15.72], [3.68, 10.33, 16.5], [5.06, 8.58, 17.24], [3.68, 6.68, 17.61], [2.3, 10.96, 18.3], [6.43, 9.15, 19.02], [2.35, 7.28, 19.48], [3.69, 11.57, 20.12], [5.04, 9.76, 20.8], [3.7, 7.89, 21.32], [5.07, 6.08, 21.96], [0.98, 10.37, 22.61], [2.32, 8.5, 23.13], [6.41, 6.69, 23.8], [5.07, 10.98, 24.45], [3.71, 9.12, 24.92], [5.03, 7.29, 25.63], [0.95, 11.58, 26.33], [2.35, 9.7, 26.7], [-0.0, 4.96, 14.64]]}, "notes_on_the_results": {"doubts": ["For H as an interstitial, at the boundary: in PBEsol, its lowest form has a filled level above the crystal's conduction edge, so the defect's own charge there may not be the cell's.", "For H as an interstitial, at the boundary: in r²SCAN, DD-PBE0 and PBEsol, its highest point along [1-20] has a filled level above the crystal's conduction edge, so the defect's own charge there may not be the cell's.", "For H as an interstitial, at the boundary: in DD-PBE0, the program doubts its electronic state at its highest point along [1-20].", "For H as an interstitial, in the perfect crystal: in PBEsol, its lowest form has a filled level above the crystal's conduction edge, so the defect's own charge there may not be the cell's.", "For H as an interstitial, in the perfect crystal: in r²SCAN and PBEsol, its highest point in any direction has a filled level above the crystal's conduction edge, so the defect's own charge there may not be the cell's."]}, "run_times": ["search for forms and paths on the learned potential PET-MAD (145 atoms): 5,654 s on 16 vCPUs (AMD EPYC).", "r²SCAN relaxations of forms, paths and saddles in the DFT code, 21 runs (145 atoms): 304 to 11,302 s each on 8 vCPUs (AMD EPYC, Intel Xeon).", "search for forms and paths on the learned potential PET-MAD, 13 runs (145 to 217 atoms): 3 to 1,896 s each on 8 vCPUs (AMD EPYC, Intel Xeon).", "r²SCAN relaxations of forms, paths and saddles in the DFT code, in which at least one calculation stopped for want of memory, 13 runs: 347 to 9,823 s each on 8 vCPUs (AMD EPYC, Intel Xeon).", "r²SCAN relaxations of forms, paths and saddles in the DFT code, 15 runs (145 to 217 atoms): 423 to 11,467 s each on 16 vCPUs (AMD EPYC, Intel Xeon).", "r²SCAN single point, with a search for lower electronic states, in the DFT code, in which at least one calculation stopped for want of memory (145 atoms): 763 s on 8 vCPUs (Intel Xeon).", "r²SCAN single point, with a search for lower electronic states, in the DFT code, 2 runs (145 to 216 atoms): 17 to 29 s each on one H100.", "r²SCAN single point, with a search for lower electronic states, in the DFT code, 12 runs (144 to 145 atoms): 401 to 3,789 s each on 8 vCPUs (AMD EPYC, Intel Xeon).", "HSE06 stresses of the perfect crystal, for its lattice, in the DFT code (2 atoms): 7 s on 16 vCPUs (AMD EPYC).", "HSE06 single point, with a search for lower electronic states, in the DFT code, 4 runs (145 atoms): 44 to 55 s each on one H100.", "r²SCAN electronic permittivity of the perfect crystal (2 atoms): 3 s on 16 vCPUs (AMD EPYC).", "DD-PBE0 stresses of the perfect crystal, for its lattice, in the DFT code (2 atoms): 12 s on 16 vCPUs (AMD EPYC).", "DD-PBE0 single point, with a search for lower electronic states, in the DFT code, 4 runs (145 atoms): 44 to 51 s each on one H100.", "PBEsol stresses of the perfect crystal, for its lattice, in the DFT code (2 atoms): 3 s on 16 vCPUs (AMD EPYC).", "PBEsol single point, with a search for lower electronic states, in the DFT code, 4 runs (145 atoms): 388 to 1,064 s each on 8 vCPUs (AMD EPYC, Intel Xeon).", "HSE06 single point, with a search for lower electronic states, in the DFT code, 4 runs (144 to 217 atoms): 23 to 45 s each on one H200.", "DD-PBE0 single point, with a search for lower electronic states, in the DFT code, 4 runs (144 to 217 atoms): 26 to 53 s each on one H200.", "PBEsol single point, with a search for lower electronic states, in the DFT code, in which at least one calculation stopped for want of memory: 271 s on 8 vCPUs (AMD EPYC).", "PBEsol single point, with a search for lower electronic states, in the DFT code (144 atoms): 219 s on 16 vCPUs (AMD EPYC).", "r²SCAN band edges of the perfect crystal (2 atoms): 3 s on 16 vCPUs (AMD EPYC).", "HSE06 band edges of the perfect crystal (2 atoms): 5 s on 16 vCPUs (AMD EPYC).", "DD-PBE0 band edges of the perfect crystal (2 atoms): 6 s on 16 vCPUs (AMD EPYC).", "PBEsol band edges of the perfect crystal (2 atoms): 3 s on 16 vCPUs (AMD EPYC).", "r²SCAN single point, with a search for lower electronic states, in the DFT code, 2 runs (217 atoms): 25 to 26 s each on one H200.", "PBEsol single point, with a search for lower electronic states, in the DFT code, 3 runs (216 to 217 atoms): 14 to 22 s each on one H200."]}